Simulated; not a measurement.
{"material": "Fm-3m Pd(111) on P6₃/mmc WSe₂(0001)", "family": "metals on semiconductors and insulators", "design": {"substrate": "WSe2", "film": "Pd", "fit": 1}, "method": "One abrupt interface between two stoichiometric slabs in vacuum, at 0 K, with the film strained to the substrate. Indices are on the axes of each space group's standard setting. Each crystal was relaxed beforehand in r²SCAN+rVV10 in VASP. The learned potential PET-MAD ranked its faces and endings, and with D3 chose the arrangement, and but for magnetic metals and some other magnets set the film's thinning and inner displacements and each slab's far face, which DFT holds as they are. r²SCAN+rVV10 in our DFT code (PAW, 480 eV, dipole correction) relaxed up to 6 Å on each side of the interface, and the same atoms of each slab alone, for up to three pairs of endings. The values are those of the pair with the highest work of separation less the cost of its two cuts, which is the potential's less what the bare slabs gain in DFT. Band edges are those of the unstrained bulk crystals in HSE06, plus any spin–orbit shift from r²SCAN in VASP, lined up by the atoms' potentials in each slab's middle, and followed to the interface along any field there.", "check_against_measurements": {"summary": "The barriers were compared with published measurements on 249 pairs, whatever face was measured and with a pair's two barriers related by its measured gap, and were 0.45 eV off for electrons and 0.53 for holes (root mean square), with the largest misses on wide gaps. Their differences between two substrates under one metal beat predicting none, though for electrons only narrowly without the gaps of over 5 eV, but those between two metals on one substrate didn't: they were 0.44 eV off against 0.38, though 70% of those measured at 0.2 eV or more had the right sign. The works were compared with those of 62 pairs, mostly from liquid drops on ceramics or glass and then raised by 28% (the median by which the solid metals' calculated surface energies exceed their liquids' measured surface tensions), and were 0.76 J/m² too high on average, most of all on nitrides, SiC and diamond, and their differences were worse than predicting none (1.04 against 0.54 J/m²). The dipole is unchecked. Where two metals' barriers were calculated to differ by 0.65 eV or more, the measured difference was typically a third of that, so a ranking of metals is the calculation's, and may not hold in real contacts. The 25 electron barriers that were calculated at 0.6 eV or less, with 1.5 eV or more for holes, were 0.5 eV too low on average. About a fifth of the library was added after this comparison: most of its magnets, ordered alloys and semimetals, every crystal of over 24 atoms, and those with Pr, Nd or a noble gas. Eleven electron barriers with those metals, seven of them Cr's, were then 0.77 eV off, or 0.43 without Cr on BN, which was 2.2 eV too low. Three more were stopped unfinished.", "properties": {"electron barrier": {"bar": "missed, with an error in a change of substrate of 0.63 eV, against a bar of 0.40 and 1.31 for predicting no change", "least_change_taken_as_resolved": "0.65 eV"}, "hole barrier": {"bar": "missed, with an error in a change of substrate of 0.80 eV, against a bar of 0.40 and 1.71 for predicting no change", "least_change_taken_as_resolved": "0.8 eV"}}, "failed": {"a barrier's change between two metals on one substrate": "an error of 0.44 eV, against a bar of 0.40 and 0.38 for predicting no change", "work of separation": "an error in a change of 1.04 J/m², against a bar of 0.45 and 0.54 for predicting no change"}}, "known_limit": "Against measurements of liquid metals on crystals with a gap, this method's works of separation did worse than predicting no change. They are those of ideal, clean faces, and can be many times the measured ones, above all on diamond, SiC and nitrides.", "warnings": ["Nothing tests how far the two crystals would react in time, or whether this interface could be grown. Other faces, endings or oxygen contents can give very different values."], "substrate": {"formula": "WSe2", "space_group": "P6_3/mmc", "lattice_lengths_A": [3.299, 3.299, 13.083], "face": "(0001)", "cells_in_the_ending": 1, "outer_planes_before_relaxing": "Se, W at 1.7 Å", "on_the_relaxed_bare_face": "each element's outermost atom lies at a depth of 0.0 Å for Se and 1.7 Å for W", "hse06_gap_eV": 1.42, "r2scan_rvv10_gap_without_spin_orbit_coupling_eV": 1.12, "spin_orbit_coupling_included": true, "bare_ionisation_energy_eV": 5.12, "bare_electron_affinity_eV": 3.7}, "film": {"formula": "Pd", "space_group": "Fm-3m", "lattice_lengths_A": [3.897, 3.897, 3.897], "face": "(111)", "cells_in_the_ending": 1, "outer_planes_before_relaxing": "Pd, Pd at 2.3 Å", "note": "The lattice lengths are the unstrained crystal's, and the bare levels the strained film's.", "bare_work_function_eV": 5.23}, "fit": "4 cells of Pd(111) on 3 of WSe₂(0001), with [1-10] along [1-100], in 28.3 Å² and 60 atoms; the film is strained by +3.7% and +3.7% in the plane and −3.2% along its normal", "values": {"electron_barrier_eV": 0.86, "hole_barrier_eV": 0.56, "work_of_separation_J_per_m2": 1.28, "shortest_distance_across_A": 2.52, "interface_dipole_eV": 0.66}, "standard_errors": {}, "definitions": {"electron_barrier_eV": "The substrate's conduction edge less the Fermi level.", "hole_barrier_eV": "The Fermi level less the substrate's valence edge.", "work_of_separation_J_per_m2": "The energy to part the interface into two relaxed slabs, with the film still strained.", "shortest_distance_across_A": "The shortest distance between an atom of the substrate and one of the film.", "interface_dipole_eV": "How far joining raises the film's levels against the substrate's, from where a common vacuum level puts them."}, "search": ["the learned potential PET-MAD, with D3's dispersion, relaxed 32 placings, and has a work of separation of 1.56 J/m² for this one", "WSe₂ ends, before relaxing and in one cell of its face, in Se, W at 1.7 Å"], "other_endings": [], "bonding": "shortest distance across 2.52 Å (Pd–Se, the film's atom first); contacts within 1.17 times their covalent radii and 0.7 Å of both atoms' shortest: Pd–Se 14.1 per nm² at 2.52–3.01 Å", "structure": {"cell_A": [[0.0, 5.715, 0.0], [-4.949, -2.857, 0.0], [0.0, 0.0, 50.4]], "symbols": "Se W Se Se W Se Se W Se Se W Se Se W Se Se W Se Se W Se Se W Se Se W Se Se W Se Se W Se Se W Se Pd Pd Pd Pd Pd Pd Pd Pd Pd Pd Pd Pd Pd Pd Pd Pd Pd Pd Pd Pd Pd Pd Pd Pd", "substrate_atoms": 36, "positions_from_the_learned_potential_A": [[-1.64, 0.95, 7.06], [-3.3, 1.9, 8.72], [-1.65, 0.95, 10.38], [-3.3, 1.9, 13.7], [-1.65, 0.95, 15.36], [-3.3, 1.9, 17.03], [-1.65, 0.95, 20.24], [-3.3, 1.9, 21.9], [-1.65, 0.95, 23.57], [-3.36, 1.85, 26.88], [-1.72, 0.9, 28.55], [-3.4, 1.87, 30.21], [-3.29, 3.8, 7.06], [-4.95, -0.96, 8.72], [-3.3, 3.8, 10.38], [-0.0, 1.9, 13.7], [-3.3, -1.9, 15.36], [-0.0, 1.9, 17.03], [-3.3, -1.9, 20.24], [-0.0, 1.9, 21.9], [-3.3, -1.9, 23.57], [-0.08, 1.85, 26.88], [-3.37, 3.76, 28.53], [-0.05, 1.87, 30.21], [-4.94, 0.95, 7.06], [-1.65, 4.76, 8.72], [-4.95, 0.95, 10.38], [-1.65, 4.76, 13.7], [-0.0, 3.81, 15.36], [-1.65, 4.76, 17.03], [-0.0, 3.81, 20.24], [-1.65, 4.76, 21.9], [-0.0, 3.81, 23.57], [-1.72, 4.72, 26.88], [-0.07, 3.76, 28.53], [-1.73, 4.68, 30.21], [-0.08, 3.67, 43.34], [-0.91, 5.1, 41.17], [-1.73, 0.81, 39.02], [-0.08, 3.67, 36.86], [-0.88, 5.12, 34.71], [-1.72, 3.71, 32.54], [-0.08, 0.81, 43.34], [-0.91, 2.24, 41.17], [-1.73, 3.67, 39.02], [-0.09, 0.82, 36.87], [-0.94, 2.26, 34.71], [-1.73, 0.82, 32.51], [-2.56, 2.24, 43.34], [-3.38, 3.67, 41.17], [-4.21, -0.62, 39.02], [-2.56, 2.24, 36.87], [-3.38, 3.68, 34.73], [-4.18, 2.24, 32.55], [-2.56, -0.61, 43.34], [-3.38, 0.81, 41.17], [-4.21, 2.24, 39.02], [-2.55, -0.62, 36.88], [-3.38, 0.79, 34.71], [-4.23, -0.62, 32.55]], "relaxed_positions_A": [[-1.64, 0.95, 7.06], [-3.3, 1.9, 8.72], [-1.65, 0.95, 10.38], [-3.3, 1.9, 13.7], [-1.65, 0.95, 15.36], [-3.3, 1.9, 17.03], [-1.65, 0.95, 20.24], [-3.3, 1.9, 21.9], [-1.65, 0.95, 23.57], [-3.35, 1.87, 26.82], [-1.71, 0.91, 28.49], [-3.37, 1.88, 30.16], [-3.29, 3.8, 7.06], [-4.95, -0.96, 8.72], [-3.3, 3.8, 10.38], [0.0, 1.9, 13.7], [-3.3, -1.9, 15.36], [0.0, 1.9, 17.03], [-3.3, -1.9, 20.24], [0.0, 1.9, 21.9], [-3.3, -1.9, 23.57], [-0.06, 1.87, 26.82], [-3.35, 3.77, 28.49], [-0.04, 1.88, 30.16], [-4.94, 0.95, 7.06], [-1.65, 4.76, 8.72], [-4.95, 0.95, 10.38], [-1.65, 4.76, 13.7], [0.0, 3.81, 15.36], [-1.65, 4.76, 17.03], [0.0, 3.81, 20.24], [-1.65, 4.76, 21.9], [0.0, 3.81, 23.57], [-1.71, 4.73, 26.82], [-0.06, 3.77, 28.48], [-1.71, 4.7, 30.18], [-0.07, 3.69, 43.35], [-0.9, 5.11, 41.18], [-1.72, 0.83, 39.03], [-0.08, 3.68, 36.88], [-0.87, 5.11, 34.74], [-1.72, 3.71, 32.54], [-0.07, 0.83, 43.35], [-0.9, 2.25, 41.18], [-1.72, 3.68, 39.03], [-0.08, 0.83, 36.89], [-0.93, 2.26, 34.73], [-1.72, 0.81, 32.58], [-2.55, 2.26, 43.35], [-3.37, 3.68, 41.18], [-4.2, -0.6, 39.03], [-2.56, 2.24, 36.89], [-3.38, 3.67, 34.75], [-4.16, 2.23, 32.54], [-2.55, -0.6, 43.35], [-3.37, 0.83, 41.18], [-4.2, 2.25, 39.03], [-2.54, -0.61, 36.89], [-3.39, 0.78, 34.74], [-4.24, -0.63, 32.54]], "largest_force_eV_per_A": 0.014}, "run_times": ["structure search with the learned potential PET-MAD and D3 (60 atoms): 64 s on 16 vCPUs (Intel Xeon).", "r²SCAN+rVV10 potentials and edges of a bulk crystal in our DFT code (6 atoms): 6 s on 16 vCPUs (AMD EPYC).", "HSE06 band edges of a bulk crystal in our DFT code (6 atoms): 15 s on 16 vCPUs (AMD EPYC).", "r²SCAN+rVV10 relaxation of a slab in our DFT code, 3 runs (24 to 60 atoms): 23 to 321 s each on 16 vCPUs (AMD EPYC).", "r²SCAN+rVV10 single point of a slab in our DFT code, 3 runs (24 to 60 atoms): 29 to 220 s each on 16 vCPUs (AMD EPYC)."]}